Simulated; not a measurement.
{"material": "Pnma YF₃(010) on Fm-3m SnF₃(110)", "family": "junctions of semiconductors and insulators", "design": {"substrate": "SnF3", "film": "YF3", "fit": 1}, "method": "One abrupt interface between two stoichiometric slabs in vacuum, at 0 K, with the film strained to the substrate. Indices are on the axes of each space group's standard setting. Each crystal was relaxed beforehand in r²SCAN+rVV10 in VASP. The learned potential PET-MAD ranked its faces and endings, and with D3 chose the arrangement, and but for magnetic metals and some other magnets set the film's thinning and inner displacements and each slab's far face, which DFT holds as they are. r²SCAN+rVV10 in our DFT code (PAW, 480 eV, dipole correction) relaxed up to 6 Å on each side of the interface, and the same atoms of each slab alone, for up to three pairs of endings. The values are those of the pair with the highest work of separation less the cost of its two cuts, which is the potential's less what the bare slabs gain in DFT. Band edges are those of the unstrained bulk crystals in HSE06, plus any spin–orbit shift from r²SCAN in VASP, lined up by the atoms' potentials in each slab's middle, and followed to the interface along any field there.", "check_against_measurements": {"summary": "The valence offsets were compared with published measurements on 103 pairs, whatever face was measured, and the conduction offsets on 40, many of them derived from measured gaps. They were 0.91 and 0.93 eV off (root mean square). Half of the valence offsets were within 0.38 eV, but 19 missed by over 1 eV, and the worst by 3.9 eV. Sorted afterwards, those with a face that is said to be made neutral by a partly filled plane, or with a warning of a field, did no better than predicting no change, and those with a gap of over 6 eV were about 1.2 eV off. The work and the dipole are unchecked. About a fifth of the library was added after this comparison: most of its magnets, ordered alloys and semimetals, every crystal of over 24 atoms, and those with Pr, Nd or a noble gas.", "properties": {"valence offset": {"bar": "missed, with a mean error in a change of 0.92 eV, against a bar of 0.35 and 1.76 for predicting no change", "least_change_taken_as_resolved": "0.95 eV"}, "conduction offset": {"bar": "missed, with a mean error in a change of 0.70 eV, against a bar of 0.35 and 1.42 for predicting no change", "least_change_taken_as_resolved": "0.95 eV"}}}, "known_limit": "Our DFT code often warns that a k-mesh, which is shifted off Γ, lacks the crystal's symmetry. For 107 bulk crystals with that warning, the HSE06 gaps were within 0.1 eV of VASP's. Its effect on the slabs is untested.", "warnings": ["Nothing tests how far the two crystals would react in time, or whether this interface could be grown. Other faces, endings or oxygen contents can give very different values."], "caution": "Some of these results are doubtful; see the notes after them.", "substrate": {"formula": "SnF3", "space_group": "Fm-3m", "lattice_lengths_A": [8.683, 8.683, 8.683], "face": "(110)", "cells_in_the_ending": 1, "outer_planes_before_relaxing": "F₂, Sn₂F₂ at 1.7 Å (the cut goes through a plane of F₄, and leaves it partly filled, with F₂)", "on_the_relaxed_bare_face": "each element's outermost atom lies at a depth of 0.0 Å for F and 0.8 Å for Sn", "hse06_gap_eV": 3.97, "r2scan_rvv10_gap_without_spin_orbit_coupling_eV": 3.2, "spin_orbit_coupling_included": true, "bare_ionisation_energy_eV": 8.07, "bare_electron_affinity_eV": 4.1}, "film": {"formula": "YF3", "space_group": "Pnma", "lattice_lengths_A": [6.37, 6.835, 4.34], "face": "(010)", "cells_in_the_ending": 1, "outer_planes_before_relaxing": "F₂, Y₂F₂ at 1.3 Å, F₂ at 2.6 Å", "on_the_relaxed_bare_face": "each element's outermost atom lies at a depth of 0.0 Å for F and 1.3 Å for Y", "note": "The lattice lengths are the unstrained crystal's, and the bare levels the strained film's.", "hse06_gap_eV": 10.31, "r2scan_rvv10_gap_without_spin_orbit_coupling_eV": 8.72, "spin_orbit_coupling_included": true, "bare_ionisation_energy_eV": 10.92, "bare_electron_affinity_eV": 0.6}, "fit": "2 cells of YF₃(010) on 1 of SnF₃(110), with [100] along [1-10], in 53.3 Å² and 144 atoms; the film is strained by +0.0% and −3.6% in the plane and +1.7% along its normal", "values": {"valence_offset_eV": -2.58, "conduction_offset_eV": 3.76, "work_of_separation_J_per_m2": 0.47, "shortest_distance_across_A": 2.38, "interface_dipole_eV": 0.26, "alignment": "straddling (type I), with the lower conduction edge in SnF₃ and the higher valence edge in SnF₃"}, "standard_errors": {}, "definitions": {"valence_offset_eV": "The film's valence edge less the substrate's.", "conduction_offset_eV": "The film's conduction edge less the substrate's.", "work_of_separation_J_per_m2": "The energy to part the interface into two relaxed slabs, with the film still strained.", "shortest_distance_across_A": "The shortest distance between an atom of the substrate and one of the film.", "interface_dipole_eV": "How far joining raises the film's levels against the substrate's, from where a common vacuum level puts them."}, "search": ["the learned potential PET-MAD, with D3's dispersion, relaxed 32 placings, and has a work of separation of 0.46 J/m² for this one", "SnF₃ ends, before relaxing and in one cell of its face, in F₂, Sn₂F₂ at 1.7 Å (the cut goes through a plane of F₄, and leaves it partly filled, with F₂)", "YF₃ ends, before relaxing and in one cell of its face, in F₂, Y₂F₂ at 1.3 Å, F₂ at 2.6 Å"], "other_endings": [], "bonding": "shortest distance across 2.38 Å (Y–F, the film's atom first); contacts within 1.17 times their covalent radii and 0.7 Å of both atoms' shortest: Y–F 3.8 per nm² at 2.38–2.42 Å", "structure": {"cell_A": [[6.14, 0.0, 0.0], [0.0, 8.683, 0.0], [0.0, 0.0, 51.2]], "symbols": "F F Sn Sn F F F F F F Sn Sn F F F F F F Sn Sn F F F F F F Sn Sn F F F F F F Sn Sn F F F F F F Sn Sn F F F F F F Y Y F F F F F F Y Y F F F F F F Y Y F F F F F F Y Y F F F F F F Y Y F F F F F F Y Y F F F F F F Y Y F F F F F F Y Y F F F F F F Y Y F F F F F F Y Y F F F F F F Y Y F F F F F F Y Y F F F F", "substrate_atoms": 48, "positions_from_the_learned_potential_A": [[1.59, 0.11, 6.59], [4.54, 0.1, 6.58], [3.07, 4.09, 7.49], [3.07, 8.51, 7.76], [3.08, 1.73, 8.38], [3.07, 6.51, 7.62], [4.72, 4.35, 8.68], [1.82, 4.38, 9.09], [4.55, 8.11, 9.23], [1.61, 8.11, 9.24], [0.0, 8.39, 10.48], [0.03, 4.06, 10.44], [6.14, 6.45, 10.7], [0.01, 1.58, 9.95], [1.4, 0.0, 11.86], [4.74, 0.0, 11.86], [1.67, 4.34, 12.12], [4.47, 4.34, 12.12], [3.07, 4.34, 13.53], [3.07, 0.0, 13.53], [3.07, 2.36, 13.53], [3.07, 6.32, 13.53], [4.47, 4.34, 14.93], [1.67, 4.34, 14.93], [4.74, 0.0, 15.19], [1.4, 0.0, 15.19], [0.0, 0.0, 16.6], [0.0, 4.34, 16.6], [0.0, 6.7, 16.6], [0.0, 1.98, 16.6], [1.4, 0.0, 18.0], [4.74, 0.0, 18.0], [1.67, 4.34, 18.26], [4.47, 4.34, 18.26], [3.06, 4.08, 19.64], [3.02, 8.47, 19.73], [2.94, 2.14, 19.44], [3.13, 5.95, 20.16], [4.59, 3.64, 20.92], [1.5, 3.97, 20.97], [4.37, 0.24, 21.58], [1.12, 0.02, 20.82], [6.14, 8.6, 22.61], [6.05, 4.11, 22.35], [5.78, 5.91, 21.71], [0.28, 2.17, 22.29], [1.26, 4.67, 23.63], [4.59, 3.75, 23.6], [4.31, 8.07, 44.62], [1.24, 0.38, 44.62], [5.61, 0.65, 43.33], [2.54, 7.8, 43.33], [3.45, 5.75, 43.38], [0.38, 7.04, 43.39], [1.28, 0.4, 42.0], [4.35, 8.05, 42.0], [5.38, 5.85, 41.15], [2.31, 6.94, 41.15], [1.06, 5.56, 39.84], [4.13, 7.23, 39.84], [3.21, 0.59, 39.83], [0.14, 7.85, 39.83], [2.29, 6.95, 38.53], [5.37, 5.83, 38.53], [4.36, 8.01, 37.66], [1.29, 0.45, 37.66], [5.59, 0.73, 36.36], [2.53, 7.74, 36.36], [3.44, 5.68, 36.36], [0.37, 7.11, 36.36], [1.29, 0.44, 35.06], [4.36, 8.01, 35.06], [5.36, 5.83, 34.18], [2.29, 6.95, 34.18], [1.06, 5.55, 32.89], [4.13, 7.22, 32.89], [3.21, 0.59, 32.89], [0.14, 7.85, 32.88], [2.29, 6.95, 31.58], [5.37, 5.83, 31.59], [4.36, 8.01, 30.71], [1.29, 0.45, 30.71], [5.58, 0.73, 29.41], [2.52, 7.72, 29.42], [3.45, 5.68, 29.41], [0.37, 7.1, 29.4], [1.29, 0.45, 28.13], [4.36, 7.99, 28.12], [5.39, 5.83, 27.19], [2.28, 6.91, 27.25], [1.04, 5.62, 25.8], [4.1, 7.19, 25.98], [3.23, 0.54, 25.96], [0.15, 7.91, 25.95], [2.36, 7.04, 24.63], [5.38, 6.11, 24.53], [4.31, 3.72, 44.62], [1.24, 4.72, 44.62], [5.61, 4.99, 43.33], [2.54, 3.46, 43.33], [3.45, 1.41, 43.38], [0.38, 2.7, 43.39], [1.28, 4.75, 42.0], [4.35, 3.7, 42.0], [5.38, 1.51, 41.15], [2.31, 2.59, 41.15], [1.06, 1.22, 39.84], [4.13, 2.88, 39.84], [3.21, 4.93, 39.83], [0.14, 3.51, 39.83], [2.29, 2.61, 38.53], [5.37, 1.49, 38.53], [4.36, 3.66, 37.66], [1.29, 4.79, 37.66], [5.59, 5.07, 36.36], [2.53, 3.4, 36.36], [3.44, 1.34, 36.36], [0.37, 2.77, 36.36], [1.29, 4.79, 35.06], [4.36, 3.67, 35.06], [5.36, 1.49, 34.18], [2.29, 2.61, 34.18], [1.06, 1.21, 32.89], [4.13, 2.88, 32.89], [3.21, 4.94, 32.89], [0.14, 3.51, 32.88], [2.29, 2.61, 31.58], [5.37, 1.49, 31.59], [4.36, 3.66, 30.71], [1.29, 4.79, 30.71], [5.61, 5.05, 29.38], [2.54, 3.41, 29.38], [3.43, 1.35, 29.41], [0.38, 2.77, 29.4], [1.28, 4.76, 28.07], [4.35, 3.69, 28.07], [5.34, 1.54, 27.24], [2.33, 2.62, 27.21], [1.06, 1.26, 26.02], [4.1, 2.84, 25.78], [3.2, 4.9, 25.82], [0.13, 3.53, 25.84], [2.3, 2.35, 24.57], [5.43, 1.36, 24.62]], "relaxed_positions_A": [[1.59, 0.11, 6.59], [4.54, 0.1, 6.58], [3.07, 4.09, 7.49], [3.07, 8.51, 7.76], [3.08, 1.73, 8.38], [3.07, 6.51, 7.62], [4.72, 4.35, 8.68], [1.82, 4.38, 9.09], [4.55, 8.11, 9.23], [1.61, 8.11, 9.24], [0.0, 8.39, 10.48], [0.03, 4.06, 10.44], [6.14, 6.45, 10.7], [0.01, 1.58, 9.95], [1.4, 0.0, 11.86], [4.74, 0.0, 11.86], [1.67, 4.34, 12.12], [4.47, 4.34, 12.12], [3.07, 4.34, 13.53], [3.07, 0.0, 13.53], [3.07, 2.36, 13.53], [3.07, 6.32, 13.53], [4.47, 4.34, 14.93], [1.67, 4.34, 14.93], [4.74, 0.0, 15.19], [1.4, 0.0, 15.19], [0.0, 0.0, 16.6], [0.0, 4.34, 16.6], [0.0, 6.7, 16.6], [0.0, 1.98, 16.6], [1.4, 0.0, 18.0], [4.74, 0.0, 18.0], [1.67, 4.34, 18.26], [4.47, 4.34, 18.26], [3.06, 4.1, 19.64], [3.01, 8.5, 19.71], [2.94, 2.15, 19.46], [3.13, 5.95, 20.16], [4.59, 3.67, 20.92], [1.51, 3.99, 20.97], [4.39, 0.26, 21.54], [1.13, 0.05, 20.81], [6.14, 8.63, 22.58], [6.05, 4.12, 22.35], [5.81, 5.92, 21.7], [0.27, 2.18, 22.26], [1.26, 4.65, 23.64], [4.6, 3.75, 23.61], [4.31, 8.06, 44.59], [1.24, 0.38, 44.59], [5.62, 0.65, 43.3], [2.55, 7.79, 43.3], [3.46, 5.75, 43.35], [0.39, 7.03, 43.36], [1.29, 0.4, 41.97], [4.36, 8.04, 41.97], [5.38, 5.85, 41.12], [2.31, 6.93, 41.12], [1.06, 5.56, 39.81], [4.13, 7.22, 39.81], [3.22, 0.59, 39.8], [0.15, 7.85, 39.8], [2.3, 6.95, 38.5], [5.37, 5.83, 38.5], [4.37, 8.0, 37.63], [1.29, 0.44, 37.63], [5.6, 0.72, 36.33], [2.53, 7.73, 36.33], [3.45, 5.68, 36.33], [0.38, 7.11, 36.33], [1.29, 0.44, 35.03], [4.36, 8.01, 35.03], [5.37, 5.83, 34.15], [2.3, 6.95, 34.15], [1.07, 5.55, 32.85], [4.13, 7.22, 32.85], [3.22, 0.59, 32.86], [0.14, 7.85, 32.85], [2.3, 6.95, 31.55], [5.37, 5.83, 31.56], [4.37, 8.0, 30.68], [1.29, 0.44, 30.68], [5.59, 0.72, 29.4], [2.52, 7.72, 29.4], [3.45, 5.68, 29.39], [0.37, 7.1, 29.38], [1.29, 0.45, 28.11], [4.36, 7.99, 28.1], [5.39, 5.83, 27.18], [2.28, 6.9, 27.24], [1.05, 5.62, 25.81], [4.1, 7.18, 25.97], [3.23, 0.53, 25.95], [0.15, 7.91, 25.94], [2.36, 7.03, 24.63], [5.39, 6.09, 24.54], [4.31, 3.72, 44.59], [1.24, 4.72, 44.59], [5.62, 4.99, 43.3], [2.55, 3.45, 43.3], [3.46, 1.41, 43.35], [0.39, 2.69, 43.36], [1.29, 4.74, 41.97], [4.36, 3.7, 41.97], [5.38, 1.51, 41.12], [2.31, 2.59, 41.12], [1.06, 1.22, 39.81], [4.13, 2.88, 39.81], [3.22, 4.93, 39.8], [0.15, 3.51, 39.8], [2.3, 2.61, 38.5], [5.37, 1.49, 38.5], [4.37, 3.66, 37.63], [1.29, 4.78, 37.63], [5.6, 5.06, 36.33], [2.53, 3.39, 36.33], [3.45, 1.34, 36.33], [0.38, 2.76, 36.33], [1.29, 4.78, 35.03], [4.36, 3.66, 35.03], [5.37, 1.49, 34.15], [2.3, 2.61, 34.15], [1.07, 1.21, 32.85], [4.13, 2.88, 32.85], [3.22, 4.93, 32.86], [0.14, 3.51, 32.85], [2.3, 2.61, 31.55], [5.37, 1.49, 31.56], [4.37, 3.66, 30.68], [1.29, 4.78, 30.68], [5.61, 5.04, 29.36], [2.54, 3.41, 29.37], [3.44, 1.35, 29.39], [0.39, 2.76, 29.38], [1.28, 4.75, 28.05], [4.36, 3.69, 28.05], [5.35, 1.54, 27.23], [2.33, 2.61, 27.2], [1.06, 1.26, 26.01], [4.1, 2.83, 25.79], [3.2, 4.89, 25.82], [0.13, 3.53, 25.83], [2.31, 2.35, 24.57], [5.43, 1.37, 24.62]], "largest_force_eV_per_A": 0.037}, "notes_on_the_results": {"warnings": ["SnF₃'s bare levels, and so the dipole, are those of its partly filled plane, and may be far from a real surface's. So may the line-up, where the crystals hardly bond.", "In the slab of YF₃, the elements' potentials have shifted from the bulk's by amounts that differ by 0.26 eV, and their mean places its edges.", "The joined cell has rearranged, moving an atom of F in SnF₃ by 1.3 Å, and another search could end elsewhere.", "Alone, the slab of SnF₃ has rearranged, moving an atom of F by 1.8 Å. Its bare levels are that slab's, and the work is measured against it."]}, "run_times": ["structure search with the learned potential PET-MAD and D3 (144 atoms): 468 s on 16 vCPUs (AMD EPYC).", "r²SCAN+rVV10 potentials and edges of a bulk crystal in our DFT code, 2 runs (8 to 16 atoms): 5 s each on 16 vCPUs (AMD EPYC).", "HSE06 band edges of a bulk crystal in our DFT code, 2 runs (8 to 16 atoms): 7 to 9 s each on 16 vCPUs (AMD EPYC, Intel Xeon).", "r²SCAN+rVV10 relaxation of a slab in our DFT code, 3 runs (48 to 144 atoms): 32 to 288 s each on 16 vCPUs (AMD EPYC, Intel Xeon).", "r²SCAN+rVV10 single point of a slab in our DFT code, 3 runs (48 to 144 atoms): 23 to 358 s each on 16 vCPUs (AMD EPYC, Intel Xeon)."]}